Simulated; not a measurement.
{"property": "binding of a point defect to a dislocation", "host": "Rh", "host_structure": "fcc", "dislocation": "1/2⟨110⟩ edge dislocation", "burgers_vector": "1/2⟨110⟩, 2.67 Å long", "line": "⟨112⟩", "glide_plane": "{111}", "defect": "V in place of Rh", "series": ["Substitutes for Rh, and its vacancy, at the 1/2⟨110⟩ edge dislocation in Rh, by defect", "V in place of Rh at the dislocations of Rh, by dislocation", "Substitutional V at the 1/2⟨110⟩ edge dislocation in fcc elements, by host"], "definition": "The defect's energy in the perfect crystal less that at its best place found at the core, each over the same cell without it, so that a positive value means attraction. The defect is defined by the atoms added and removed, and may take any shape.", "cell": "A periodic cell of 744 atoms, 9.3 Å long along the line, has two straight dislocations of opposite sign. Each lies 24 Å from the nearest other, and the cell was strained to cancel its mean normal stresses across the line, which leaves shear stresses of up to 1.4 GPa. Like dislocations repeat every 42 Å on a glide plane, which makes a split or spread core narrower than a lone one. One dislocation takes the defect.", "method": "Plane-wave PAW DFT in our DFT code, at 0 K, with no vibrations or spin–orbit coupling. Every run has a cutoff of 330 eV (the middle of its fade, and below the program's default for many elements), with our DFT code's larger frozen core for Rh, and Gaussian smearing of 0.25 eV. PBEsol relaxed the structures, at its own lattice. The values in r²SCAN and RPBE are single points on those, scaled to each one's own volume. Each supercell's energy follows our DFT code's search for lower electronic states, magnetic ones included. The reference is a perfect supercell of 288 atoms with the same length along the line. Forces are under 0.02 eV/Å, with the atoms over 11 Å across the line from the defect held, on a 1×1×2 k-mesh that is shifted by a quarter step. Half-shifted meshes of 2×2×7 and 3×3×7 in the two cells, run from the same moments with no new search, change PBEsol's binding by -0.05 eV, which is added to each method's value. They also decide between places within 0.08 eV.", "search": "At the core the learned potential PET-OMat made 47 relaxations, from unlike sites and from random leaps. DFT relaxed 6 structures: the lowest of those and some sites picked for their strain or bonding. The perfect crystal was searched likewise, with 1 in DFT.", "known_errors": "This kind of calculation narrowly missed its check against measurements. r²SCAN gave 9 of 13 bindings within a factor of 1.5 (median error 18%), while H in Al, N in Fe, O in Ta and Ag in Al were 36 to 70% too weak. Differences between like cases had 13 of 16 signs right, but a median error of 53%, where 50% was allowed. That covers only the hosts Al, Fe, Ni, Cu, Ag, Ta and W. In a test with embedded-atom potentials, this cell bound a vacancy 16% more strongly in Al and 26% more strongly in Cu than a cell over twice as wide. In 5 DFT repeats, a line at least half as long again changed the binding by 0.015 eV (3%) on average. In 11 random cases, a search twice as wide and from another seed changed none by over 0.03 eV (3%). On nine bindings in Al, Cu, Mo and W, eight of them in smaller cells, r²SCAN in VASP differed by 0.012 eV (2%) on average, and by at most 0.035 eV (9%). On 27 in Al, Nb and Ta it differed by 0.029 eV (4%) on average, and most for Fe, whose moments differed too: by 0.12 eV (14%) in Ta, and by 0.23 eV in Nb, where our DFT code found no binding. In 58 tests of r²SCAN, PBEsol and RPBE on small cells, these settings gave forces within 0.5% of those at 600 eV with the default cores.", "binding_energy_eV": {"PBEsol": 0.17, "r²SCAN": 0.15, "RPBE": 0.12}, "agreement": "All find attraction. They span 0.05 eV, or 34% of their mean size.", "by_place": {"about": "PBEsol's binding at each unlike place that it relaxed, on the relaxations' mesh, plus the finer meshes' change of the best place's binding. So the other rows can be 0.1 eV off.", "columns": ["x from the core's middle (Å)", "y", "the clean site's volume (% over the crystal's)", "nearest atoms", "binding (eV)"], "rows": [[0.2, -0.8, -1.9, "12 Rh at 2.50–2.79 Å", 0.17], [0.2, -3.1, -2.5, "12 Rh at 2.53–2.70 Å", 0.15], [-3.7, -3.1, -3.2, "12 Rh at 2.53–2.68 Å", 0.14], [-4.9, -0.9, -2.3, "11 Rh at 2.48–2.70 Å", 0.05], [18.4, -0.3, 0.0, "12 Rh at 2.63–2.65 Å", 0.0, "between the dislocations"], [-4.1, 1.3, 7.6, "12 Rh at 2.53–2.97 Å", -0.01]]}, "structures_in_PBEsol": {"about": "Of the main states. Atoms are given in Å from the guest, with z along the line, and at the core y normal to {111}. The crystal's nearest neighbours are 2.67 Å apart. A Löwdin charge depends on its basis, and suits only a comparison of the two places.", "clean_core": {"atoms_unlike_the_crystal's_by_common_neighbour_analysis_in_4.63_ang_of_line": {"hcp": 10, "other": 8}}, "at_the_core": {"ang_from_the_core's_middle": 0.9, "side": "the extra half-plane's (compressed)", "clean_site's_Voronoi_volume_percent_over_the_crystal's": -1.9, "nearest_atoms": "12 Rh at 2.50–2.79 Å", "ang_off_its_site": 0.06, "host_atoms_that_moved_over_0.3_bonds": 0, "Lowdin_charge_e": 0.37, "moment_added_to_the_cell_muB": 0.0, "atoms": ["V 0.00 0.00 0.00", "Rh 0.02 2.10 1.36", "Rh 2.51 -0.10 0.06", "Rh -2.51 -0.08 0.05", "Rh 1.26 -0.09 -2.27", "Rh -1.27 -0.08 -2.27", "Rh -1.27 -0.06 2.31", "Rh 1.27 -0.07 2.32", "Rh -1.27 -2.27 -0.65", "Rh 1.26 -2.27 -0.65", "Rh -1.40 2.12 -0.96", "Rh 1.43 2.12 -0.96", "Rh 0.00 -2.25 1.65", "Rh 0.00 -2.30 -2.97", "Rh -2.85 2.15 1.32", "Rh -2.57 -2.28 1.67", "Rh 2.56 -2.29 1.67", "Rh 2.89 2.14 1.31", "Rh 0.02 2.13 -3.27"]}, "in_the_perfect_crystal": {"nearest_atoms": "12 Rh at 2.64 Å", "ang_off_its_site": 0.0, "host_atoms_that_moved_over_0.3_bonds": 0, "Lowdin_charge_e": 0.4, "moment_added_to_the_cell_muB": 0.0, "atoms": ["V 0.00 0.00 0.00", "Rh 2.64 0.00 0.00", "Rh -2.64 0.00 0.00", "Rh 1.32 0.00 2.29", "Rh 0.00 -2.16 1.53", "Rh 1.32 0.00 -2.29", "Rh -1.32 0.00 -2.29", "Rh 0.00 2.16 -1.53", "Rh -1.32 0.00 2.29", "Rh 1.32 -2.16 -0.76", "Rh -1.32 -2.16 -0.76", "Rh 1.32 2.16 0.76", "Rh -1.32 2.16 0.76", "Rh 2.67 -2.18 1.54", "Rh -2.67 2.18 -1.54", "Rh 2.67 2.18 -1.54", "Rh -2.67 -2.18 1.54", "Rh 0.00 -2.18 -3.09", "Rh 0.00 2.18 3.09"]}}, "run_times": ["PBEsol relaxation of the host alone in the dipole's cell, with a search for lower electronic states, in our DFT code (744 atoms): 226 s on one H200.", "a search of a defect's sites and shapes, with the learned potential PET-OMat, 2 runs (288 to 744 atoms): 71 to 110 s each on 16 vCPUs (AMD EPYC).", "PBEsol relaxation of the defect in the dipole's cell, with a search for lower electronic states, in our DFT code, 6 runs (744 atoms): 228 to 250 s each on one H100.", "PBEsol single point of the host alone in the dipole's cell, on a finer mesh, in our DFT code (744 atoms): 194 s on one H200.", "PBEsol single point of the defect in the dipole's cell, on a finer mesh, in our DFT code, which lacked memory, which ended unfinished, 3 runs: 3 to 4 s each on 32 vCPUs (Intel Xeon).", "PBEsol single point of the host alone in the dipole's cell, on a finer mesh, in our DFT code (744 atoms): 136 s on one H100.", "PBEsol single point of the defect in the dipole's cell, on a finer mesh, in our DFT code, 3 runs (744 atoms): 271 to 277 s each on one H100.", "r²SCAN single point of the defect in the dipole's cell, with a search for lower electronic states, in our DFT code (744 atoms): 412 s on one H100.", "r²SCAN single point of the host alone in the dipole's cell, with a search for lower electronic states, in our DFT code (744 atoms): 344 s on one H200.", "RPBE single point of the defect in the dipole's cell, with a search for lower electronic states, in our DFT code (744 atoms): 231 s on one H100.", "RPBE single point of the host alone in the dipole's cell, with a search for lower electronic states, in our DFT code (744 atoms): 210 s on one H200.", "PBEsol relaxation of the host alone in the perfect supercell, with a search for lower electronic states, in our DFT code (288 atoms): 783 s on 16 vCPUs (AMD EPYC).", "PBEsol relaxation of the defect in the perfect supercell, with a search for lower electronic states, in our DFT code (288 atoms): 1,206 s on 16 vCPUs (AMD EPYC).", "PBEsol single point of the host alone in the perfect supercell, on a finer mesh, in our DFT code (288 atoms): 35 s on one H200.", "PBEsol single point of the defect in the perfect supercell, on a finer mesh, in our DFT code (288 atoms): 36 s on one H100.", "r²SCAN single point of the defect in the perfect supercell, with a search for lower electronic states, in our DFT code (288 atoms): 48 s on one H100.", "r²SCAN single point of the host alone in the perfect supercell, with a search for lower electronic states, in our DFT code (288 atoms): 1,391 s on 16 vCPUs (AMD EPYC).", "RPBE single point of the defect in the perfect supercell, with a search for lower electronic states, in our DFT code (288 atoms): 30 s on one H100.", "RPBE single point of the host alone in the perfect supercell, with a search for lower electronic states, in our DFT code (288 atoms): 789 s on 16 vCPUs (AMD EPYC)."]}